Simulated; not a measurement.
{"formula": "BaGeOF4", "space_group": "Pbcm", "property": "phonon spectrum", "method": {"name": "harmonic phonons by finite displacements in r²SCAN", "program": "The DFT code for the forces and phonopy 4.13 for the interpolation, with our own scripts for the force constants and sums", "known_error": "In our tests of r²SCAN on insulators without moments, the highest optical frequency at Γ, without any longitudinal shift, was typically 1.3% from the measured one (91 crystals) and the entropy at 298 K 1.2% (62), with nine in ten within about 6 and 4%, but one soft polar mode was 30% too low."}, "notes": ["The force constants are from frozen waves at 8 distinct wavevectors, on a superlattice that is at least 10 Å across.", "The LO–TO splitting is from Born charges and ε∞ found by perturbation theory with r²SCAN.", "The optical frequencies at Γ are without the shift of the longitudinal modes.", "The sums over the modes are given whether or not the crystal survives to each temperature, and leave out anharmonicity and thermal expansion.", "An instability between the calculated wavevectors could be missed, as could a weak one to a uniform strain.", "The Debye temperature is that of a Debye spectrum with the same mean frequency, and can lie far from the usual one, which rests on the sound waves.", "The dispersion's lines are in the reciprocal axes of the conventional cell, and run from Γ up to the wave that doubles the primitive cell. A point with * is interpolated, which is least sure for the lowest branches, and can make a real mode imaginary. At ζ = 0 the longitudinal modes have their shift for that direction.", "Wavevectors q are in the reciprocal axes of the conventional cell.", "The remaining notes are on the crystal's structure and ground state.", "The gap of a halide in r²SCAN is typically 25 to 35% too narrow, by our tests."], "values": {"has_imaginary_modes": false, "highest_frequency_cm-1": 852, "optical_frequencies_at_gamma_cm-1": [44, 49, 66, 68, 74, 78, 83, 87, 92, 100, 107, 107, 109, 109, 116, 117, 118, 122, 129, 136, 143, 154, 160, 162, 164, 186, 198, 203, 203, 221, 222, 231, 235, 241, 248, 255, 260, 262, 263, 304, 310, 310, 318, 321, 337, 340, 341, 345, 347, 352, 370, 376, 379, 386, 401, 402, 407, 410, 415, 418, 422, 425, 437, 437, 448, 492, 495, 512, 513, 513, 550, 552, 552, 565, 583, 591, 592, 699, 699, 836, 851], "highest_longitudinal_frequency_at_gamma_cm-1": 852, "frequencies_at_zone_boundary_cm-1": {"q = (0, 1/2, 0)": [29, 29, 30, 30, 63, 63, 70, 70, 77, 77, 85, 85, 102, 102, 110, 110, 111, 111, 115, 115, 122, 122, 157, 157, 162, 162, 167, 167, 192, 192, 203, 203, 221, 221, 233, 233, 244, 244, 257, 257, 263, 263, 306, 306, 317, 317, 336, 336, 344, 344, 344, 344, 376, 376, 378, 378, 402, 402, 403, 403, 413, 413, 418, 418, 433, 433, 449, 449, 493, 493, 512, 512, 549, 549, 552, 552, 583, 583, 592, 592, 699, 699, 852, 852], "q = (1/2, 0, 0)": [31, 47, 54, 68, 72, 74, 81, 82, 82, 86, 88, 91, 92, 112, 113, 116, 116, 116, 119, 122, 127, 133, 137, 142, 144, 152, 155, 162, 188, 194, 195, 195, 228, 229, 229, 233, 243, 243, 265, 266, 266, 267, 304, 308, 311, 318, 327, 337, 342, 345, 346, 352, 353, 371, 375, 375, 380, 386, 400, 401, 414, 415, 415, 422, 425, 440, 452, 455, 492, 498, 523, 525, 532, 535, 546, 547, 564, 566, 636, 637, 699, 699, 834, 836], "q = (1/2, 1/2, 0)": [41, 41, 55, 55, 75, 75, 78, 78, 80, 80, 89, 89, 115, 115, 117, 117, 119, 119, 121, 121, 127, 127, 136, 136, 148, 148, 155, 155, 191, 191, 195, 195, 229, 229, 231, 231, 243, 243, 265, 265, 267, 267, 306, 306, 315, 315, 332, 332, 344, 344, 347, 347, 367, 367, 375, 375, 381, 381, 400, 400, 414, 414, 418, 418, 431, 431, 455, 455, 495, 495, 522, 522, 536, 536, 546, 546, 565, 565, 636, 636, 699, 699, 836, 836], "q = (1/2, 0, 1/2)": [57, 57, 60, 60, 77, 77, 91, 91, 95, 95, 96, 96, 113, 113, 123, 123, 127, 127, 129, 129, 135, 135, 143, 143, 176, 176, 180, 180, 201, 201, 203, 203, 211, 211, 213, 213, 249, 249, 253, 253, 289, 289, 289, 289, 324, 324, 332, 332, 344, 344, 344, 344, 361, 361, 364, 364, 401, 401, 411, 411, 418, 418, 423, 423, 456, 456, 464, 464, 509, 509, 510, 510, 518, 518, 518, 518, 584, 584, 584, 584, 794, 794, 795, 795], "q = (1/2, 1/2, 1/2)": [58, 58, 58, 58, 85, 85, 85, 85, 94, 94, 94, 94, 118, 118, 118, 118, 128, 128, 128, 128, 139, 139, 139, 139, 178, 178, 178, 178, 202, 202, 202, 202, 212, 212, 212, 212, 251, 251, 251, 251, 289, 289, 289, 289, 328, 328, 328, 328, 344, 344, 344, 344, 362, 362, 362, 362, 407, 407, 407, 407, 420, 420, 420, 420, 460, 460, 460, 460, 510, 510, 510, 510, 518, 518, 518, 518, 584, 584, 584, 584, 794, 794, 794, 794], "q = (0, 0, 1/2)": [68, 68, 74, 74, 78, 78, 84, 84, 102, 102, 103, 103, 105, 105, 117, 117, 121, 121, 128, 128, 143, 143, 157, 157, 179, 179, 185, 185, 203, 203, 212, 212, 219, 219, 224, 224, 236, 236, 240, 240, 294, 294, 297, 297, 320, 320, 326, 326, 338, 338, 340, 340, 359, 359, 369, 369, 412, 412, 415, 415, 428, 428, 432, 432, 448, 448, 453, 453, 498, 498, 505, 505, 518, 518, 534, 534, 576, 576, 579, 579, 799, 799, 804, 804], "q = (0, 1/2, 1/2)": [72, 72, 72, 72, 80, 80, 80, 80, 103, 103, 103, 103, 108, 108, 108, 108, 125, 125, 125, 125, 151, 151, 151, 151, 182, 182, 182, 182, 209, 209, 209, 209, 221, 221, 221, 221, 238, 238, 238, 238, 296, 296, 296, 296, 324, 324, 324, 324, 339, 339, 339, 339, 363, 363, 363, 363, 414, 414, 414, 414, 430, 430, 430, 430, 451, 451, 451, 451, 500, 500, 500, 500, 528, 528, 528, 528, 577, 577, 577, 577, 802, 802, 802, 802]}, "dispersion_cm-1": {"(ζ, 0, 0)": {"ζ = 0": [0, 0, 0, 44, 49, 66, 68, 73, 78, 83, 87, 92, 100, 107, 107, 109, 116, 117, 118, 122, 129, 136, 143, 143, 154, 162, 164, 186, 186, 198, 203, 203, 221, 225, 231, 235, 241, 248, 255, 261, 262, 263, 304, 310, 310, 318, 321, 340, 341, 345, 347, 351, 352, 370, 376, 379, 386, 401, 402, 408, 410, 415, 418, 422, 425, 437, 440, 448, 492, 495, 512, 513, 547, 550, 552, 552, 565, 583, 591, 647, 699, 699, 836, 851], "ζ = 1/4*": [21, 40, 48, 59, 63, 63, 71, 73, 82, 84, 86, 89, 102, 109, 111, 115, 117, 117, 119, 120, 126, 127, 138, 143, 149, 157, 159, 176, 186, 196, 199, 199, 225, 228, 230, 234, 241, 246, 259, 262, 264, 267, 304, 309, 310, 320, 322, 339, 342, 344, 346, 351, 351, 372, 376, 377, 383, 394, 401, 401, 411, 415, 416, 422, 429, 432, 446, 458, 492, 497, 515, 524, 544, 544, 547, 548, 565, 569, 614, 645, 699, 699, 835, 843], "ζ = 1/2": [31, 47, 54, 68, 72, 74, 81, 82, 82, 86, 88, 91, 92, 112, 113, 116, 116, 116, 119, 122, 127, 133, 137, 142, 144, 152, 155, 162, 188, 194, 195, 195, 228, 229, 229, 233, 243, 243, 265, 266, 266, 267, 304, 308, 311, 318, 327, 337, 342, 345, 346, 352, 353, 371, 375, 375, 380, 386, 400, 401, 414, 415, 415, 422, 425, 440, 452, 455, 492, 498, 523, 525, 532, 535, 546, 547, 564, 566, 636, 637, 699, 699, 834, 836]}, "(0, ζ, 0)": {"ζ = 0": [0, 0, 0, 44, 49, 66, 68, 73, 78, 83, 87, 92, 100, 107, 109, 109, 114, 116, 117, 118, 122, 129, 136, 154, 160, 162, 164, 179, 186, 198, 203, 203, 221, 222, 231, 235, 241, 248, 255, 260, 262, 263, 304, 310, 310, 321, 336, 337, 340, 341, 345, 347, 370, 376, 379, 386, 396, 401, 402, 407, 410, 415, 418, 422, 427, 437, 448, 449, 492, 495, 512, 513, 549, 550, 552, 552, 583, 583, 591, 592, 699, 699, 851, 852], "ζ = 1/4*": [15, 15, 32, 40, 42, 68, 71, 73, 80, 82, 83, 93, 95, 108, 109, 110, 113, 113, 116, 117, 120, 122, 152, 154, 160, 161, 164, 176, 188, 196, 203, 203, 221, 222, 232, 234, 242, 247, 255, 258, 263, 263, 305, 308, 313, 320, 336, 337, 342, 342, 345, 346, 372, 377, 379, 382, 399, 401, 402, 406, 411, 416, 416, 421, 429, 436, 449, 449, 492, 495, 512, 513, 549, 550, 552, 552, 583, 583, 591, 592, 699, 699, 851, 852], "ζ = 1/2": [29, 29, 30, 30, 63, 63, 70, 70, 77, 77, 85, 85, 102, 102, 110, 110, 111, 111, 115, 115, 122, 122, 157, 157, 162, 162, 167, 167, 192, 192, 203, 203, 221, 221, 233, 233, 244, 244, 257, 257, 263, 263, 306, 306, 317, 317, 336, 336, 344, 344, 344, 344, 376, 376, 378, 378, 402, 402, 403, 403, 413, 413, 418, 418, 433, 433, 449, 449, 493, 493, 512, 512, 549, 549, 552, 552, 583, 583, 592, 592, 699, 699, 852, 852]}, "(0, 0, ζ)": {"ζ = 0": [0, 0, 0, 44, 49, 66, 68, 78, 83, 87, 92, 100, 101, 107, 108, 109, 109, 116, 117, 118, 122, 129, 136, 143, 154, 160, 164, 167, 186, 198, 203, 203, 221, 222, 231, 241, 246, 248, 255, 260, 262, 263, 308, 310, 310, 318, 321, 337, 340, 345, 347, 352, 370, 376, 379, 386, 396, 402, 407, 410, 415, 418, 422, 425, 435, 437, 437, 448, 492, 495, 512, 513, 513, 550, 552, 552, 565, 583, 591, 592, 699, 763, 836, 851], "ζ = 1/4*": [37, 39, 53, 70, 71, 81, 81, 88, 89, 94, 96, 104, 105, 107, 109, 111, 117, 119, 126, 128, 140, 143, 145, 150, 150, 163, 171, 177, 194, 199, 200, 207, 217, 219, 236, 237, 241, 246, 247, 254, 263, 270, 311, 314, 316, 316, 329, 331, 339, 343, 347, 351, 352, 368, 371, 379, 408, 410, 415, 415, 416, 419, 430, 432, 437, 440, 443, 446, 494, 500, 507, 508, 514, 535, 540, 549, 568, 580, 586, 586, 744, 777, 828, 834], "ζ = 1/2": [68, 68, 74, 74, 78, 78, 84, 84, 102, 102, 103, 103, 105, 105, 117, 117, 121, 121, 128, 128, 143, 143, 157, 157, 179, 179, 185, 185, 203, 203, 212, 212, 219, 219, 224, 224, 236, 236, 240, 240, 294, 294, 297, 297, 320, 320, 326, 326, 338, 338, 340, 340, 359, 359, 369, 369, 412, 412, 415, 415, 428, 428, 432, 432, 448, 448, 453, 453, 498, 498, 505, 505, 518, 518, 534, 534, 576, 576, 579, 579, 799, 799, 804, 804]}}, "density_of_states": {"bin_width_cm-1": 50, "percent_of_modes": [1, 12, 14, 8, 9, 5, 11, 6, 11, 3, 8, 4, 1, 0, 1, 1, 2, 0]}, "mean_frequency_cm-1": 307, "mean_frequency_by_element_cm-1": {"Ba": 99, "Ge": 305, "O": 500, "F": 311}, "debye_temperature_of_the_mean_frequency_K": 589, "widest_gap_cm-1": 52, "branch_groups": [{"branches": 68, "range_cm-1": [0, 464], "kinetic_energy_percent": {"F": 60, "Ba": 18, "Ge": 14}}, {"branches": 8, "range_cm-1": [492, 552], "kinetic_energy_percent": {"F": 50, "O": 31, "Ge": 18}}, {"branches": 4, "range_cm-1": [564, 647], "kinetic_energy_percent": {"F": 78, "Ge": 19}}, {"branches": 4, "range_cm-1": [699, 852], "kinetic_energy_percent": {"O": 89}}], "zero_point_energy_meV_per_atom": 57.1, "vibrational_free_energy_meV_per_atom": {"50 K": 57, "100 K": 54, "200 K": 42, "298 K": 22, "600 K": -78, "1000 K": -267}, "vibrational_entropy_J_per_K_mol_atoms": {"50 K": 2.2, "100 K": 6.9, "200 K": 16.1, "298 K": 23.5, "600 K": 39.0, "1000 K": 51.2}, "isochoric_heat_capacity_J_per_K_mol_atoms": {"50 K": 4.3, "100 K": 9.7, "200 K": 16.8, "298 K": 20.2, "600 K": 23.5, "1000 K": 24.4}, "isochoric_specific_heat_at_298_K_J_per_g_K": 0.469, "mean_on_site_force_constant_N_per_m": {"Ba": 97, "Ge": 529, "O": 282, "F": 133}, "rms_displacement_along_one_axis_at_298_K_Å": {"Ba": 0.093, "Ge": 0.076, "O": 0.092, "F": 0.113}, "rms_displacement_along_one_axis_at_0_K_Å": {"Ba": 0.038, "Ge": 0.035, "O": 0.055, "F": 0.063}, "rms_displacement_by_axis_at_298_K_Å": {"Ba": {"a": 0.099, "b": 0.086, "c": 0.095}, "Ge": {"a": 0.084, "b": 0.07, "c": 0.073}, "O": {"a": 0.094, "b": 0.097, "c": 0.084}, "F": {"a": 0.119, "b": 0.105, "c": 0.116}}}, "structure": {"cell": {"a": 5.304, "b": 13.34, "c": 5.34}, "sites": [["Ba", "4d", 0.2362, 0.1008, 0.25], ["Ge", "4d", 0.1994, 0.8234, 0.25], ["O", "4c", 0.941, 0.25, 0], ["F", "4d", 0.0809, 0.4093, 0.25], ["F", "4d", 0.4902, 0.2689, 0.25], ["F", "8e", 0.321, 0.5837, 0.517]], "relaxed_in": "r²SCAN", "starting_structure": "a guess, made by putting other elements into another crystal's structure, and relaxing or resizing it with learned potentials"}, "ground_state": {"method": "r²SCAN", "program": "dft", "energy_above_hull_meV_per_atom": 0, "magnetic_order": "none"}, "notes_on_the_results": {"notes": ["The zone's boundary is listed only where a wave doubles the cell. The softest mode there has 46% of its kinetic energy on Ba, 25% on Ge and 24% on F, and moves the atoms mostly along a."]}, "run_times": {"this_property": ["r²SCAN single point (28 atoms, 64 k-points): 51 s on 4 vCPUs (AMD EPYC).", "r²SCAN single point, 109 runs: from 12 s (28 atoms, 64 k-points) to 48 s (56 atoms, 32 k-points) on 16 vCPUs (AMD EPYC), summing to 48 min.", "r²SCAN DFPT permittivity and Born charges with their ground state (28 atoms, 36 k-points, further k-points of its own for the field's response): 30 s on 16 vCPUs (AMD EPYC).", "phonopy, phonon spectrum and thermal properties from given force constants (28 atoms): 6 s on 4 vCPUs (AMD EPYC).", "phonopy, phonon density of states from given force constants (28 atoms): 3 s on 4 vCPUs (AMD EPYC).", "phonopy, phonon dispersion from given force constants (28 atoms): 1 s on 4 vCPUs (AMD EPYC).", "Together these used 13 vCPU-hours."]}}